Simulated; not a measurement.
{"film": "amorphous In–Ga–Zn oxide (In:Ga:Zn = 2:1:2)", "defect": "one H in an oxygen vacancy", "series": "Single H atoms in oxygen vacancies in amorphous In–Ga–Zn oxide (In:Ga:Zn = 2:1:2), from site to site", "method": "Plane-wave PAW DFT in our DFT code, at the one k-point (¼, ¼, ¼) and at the film's own fixed lattice. r²SCAN found the structures, with the middle of a smooth cutoff at 330 eV in the searches and then at 540 eV. HSE06, DD-PBE0 and HISS are single points at those structures, at 510 eV. DD-PBE0 has 1/ε∞ = 0.265 of exact exchange, by the film's calculated ε∞, and HISS is a double range-separated hybrid. An even number of electrons was relaxed without spin, and then tested for a lower magnetic state in r²SCAN, but in the hybrids only at saddles with a narrow gap. \"HSE06, relaxed\" is no single point, but has each structure converged again in HSE06. At each charge DFT relaxed starting structures about the site, and for a full shell that stayed there a learned potential proposed more. The lowest form at the site was taken, which needn't be the lowest in the cell. Where hops were searched, it then settled, step by step, into any lower minimum that it reaches with its electrons kept, either over less than 0.2 eV or, if that minimum is no hop away, by a way no higher than its lowest hop. Values are for the settled form unless they say otherwise. Only forms with the H on metal were searched, and a hydroxyl beside trapped electrons may lie lower. Further electrons count as the defect's if a metal within 4.2 Å of the H has a good share of them, so their trap may be a new bond beside it. Some starts at −1 moved metals or an O by 1 to 3 Å to make room for one, and how fast such a form arises is unknown. The learned potential followed up only the first round of those starts, and only where that gave a new or lower form. A hop moves an O or H by over 1.5 Å to another site, or changes what an H is bonded to. It keeps any trapped electrons at every minimum and saddle on its way, and in r²SCAN has a barrier back of at least 0.15 eV. Its barrier is r²SCAN's highest saddle over the start, with no zero-point energy or correction for images. Where it has several, those within 0.1 eV of that one were tested too, and some lower ones, as where its prefactor is large. Its rate adds the waiting time over any of them that lengthens the wait by a quarter or more in some method. An untested one may still be the slowest. A rate is along that one way, and counts no time in any minimum but the start. A hop's end may fall further. A single hop may be undone, so these aren't the activation energies of diffusion. Climbing-image nudged elastic bands (NEBs) ran towards the likeliest neighbouring minima. A saddle was sought at each hump, and any that converged was relaxed down both sides, until saddles, or NEBs with no hump, joined the two ends, or a few rounds had run. The lowest hops found are given, with each sort of end in turn. Rates are from harmonic transition-state theory with quantum modes and no thermal expansion, times Skodje and Truhlar's tunnelling factor for a parabolic barrier. A prefactor is one saddle's rate divided by exp(−barrier/kT), so it includes the zero-point energy, which the barrier leaves out. Every method's rate has r²SCAN's prefactor, in which any other mode within 15 cm⁻¹ of zero counts as 15. The modes are the whole cell's, at the lower cutoff. Structures and charges are r²SCAN's. In, Ga and Zn count as bonded to O within 2.65, 2.35 and 2.5 Å, and to H within 2.45, 2.2 and 2.25. A bond to O is broken or made if it passes that by 0.15 Å on both sides. Coordinates are in Å from the O, the vacant site, the H or the middle of two H.", "film's_making": "The film is modelled by 7 cubic, periodic and stoichiometric cells of 161 atoms, with no surface and no hydrogen of their own. A learned potential cooled each from a melt, at 10 K/ps from 1,900 to 700 K, at no pressure. 1 more of this film's cells was dropped for beginning to crystallise. r²SCAN relaxed the cells to zero pressure, though a cube keeps a shear stress of about 1 GPa, and aged them: it put a vacancy (neutral, and +2) or a proton at each O, or a hydride beside each metal atom, relaxed, undid that and relaxed again, and kept any form that was over 0.04 eV lower with no O–O or metal–metal bond. A wider search can still find lower ones. A sputtered or ALD film isn't made so, and its structure may differ.", "known_errors": "At 34 sites r²SCAN's search was repeated with twice the effort and another seed. Of their 50 lowest barriers, 37 stayed within 0.05 eV. The rest moved by a median of 24%, and three several-fold, mostly as the defect began in another form. At the full cutoff and with opposite finite differences, 12 hops' r²SCAN prefactors moved by 0.08 of a decade (root mean square; 20%), but the harmonic approximation itself wasn't tested. Converged again in cells eight times as large, in r²SCAN at the lower cutoff, 61 barriers moved by 0.10 eV (root mean square; 12% of their mean), and most where the defect rearranges the film widely. Nine more had saddles whose filled level lay over r²SCAN's conduction edge or within 0.3 eV of it, and at least four of those ionised. Even with their electrons kept at the defect, the nine fell by 25% on average (17% in HSE06 at those structures), and two by over 75%. At the same structures, 31 r²SCAN barriers differed in VASP by 0.05 eV (root mean square; 6%). Against the RPA at the same structures, 36 barriers of defects with H were on average 12% lower in r²SCAN, and 7 to 8% in HSE06 and DD-PBE0, while HISS's scattered by 12%. For 24 of bare vacancies, the root mean square difference was 5% in HSE06 and DD-PBE0, 10% in r²SCAN and 14% in HISS.", "lab_check": "We found no measured barrier or rate that is known to be this defect's, so these values are unchecked. Models of films' anneals and transistors' drift that were built on like calculations have missed their tests against measurements.", "cell": {"atoms": "In28 Ga14 Zn28 O91", "side_Å": 12.82, "film's_density_g/cm³": 6.03}, "site": "cell 6, site 87 (In3Zn), an O that was chosen at random, apart from its cell's others", "charges": [{"charge": "+1", "start": {"vacant_O_site_in_the_perfect_film": {"its_metals_(and_how_many_O_each_has)": "Zn at 2.01 Å (4 O), In at 2.08 Å (5 O), In at 2.19 Å (6 O), In at 2.24 Å (6 O)", "Bader_charge_e": -1.29, "electron's_potential_energy_over_the_mean_at_O_eV": -0.4}, "hydrogen_is": "H on metal", "hydrogen": [{"nearest_O_Å": 2.555, "its_metals": "Zn at 1.63 Å (3 O), In at 1.88 Å (5 O)", "Bader_charge_e": -0.44}]}, "search": "102 relaxations at neighbouring places, 43 NEBs and 48 saddles", "ionising": "It can give electrons to the conduction band, as it becomes a hydroxyl. In r²SCAN the lowest such way found has its top 1.54 eV over the start. That is only an upper bound, and has no rate, since the band lies well over its true edge at this k-point.", "hops": [{"hop": "from H on metal to a hydroxyl", "saddles_on_the_way": 3, "H_moves_Å": [2.38], "film's_change": {"furthest_move": "O by 2.00 Å", "move_over_0.5_Å": "4 O, 2 Zn, 1 In and 1 Ga", "bonds_broken": "4 In–O, 1 Ga–O and 4 Zn–O", "bonds_made": "1 In–O, 1 Ga–O and 4 Zn–O"}, "saddle": {"its_unstable_mode_moves_most": "H", "hydrogen": [{"nearest_O_Å": 1.568, "its_metals": "Zn at 1.88 Å (3 O), In at 1.98 Å (4 O)", "Bader_charge_e": -0.15}], "atoms_within_3.5_Å_of_the_moving_H_xyz": "H 0.00 0.00 0.00; O 1.17 -0.59 0.86; Zn -1.13 1.39 0.58; In 0.55 0.26 -1.89; Zn 2.66 0.56 0.53; O 2.55 1.13 -1.40; O -0.13 3.04 0.75; In -3.04 -0.21 -0.99; O -2.06 1.00 2.31; O 1.89 -1.43 -2.25; In 1.64 -2.25 1.94; O -3.00 1.75 -0.12", "imaginary_wavenumber_cm⁻¹": 1115}, "end": {"hydrogen_is": "a hydroxyl", "hydrogen": [{"nearest_O_Å": 0.966, "next_O_Å": 2.7, "between_those_O_Å": 3.35, "nearest_O's_metals": "Zn at 1.98 Å (4 O), In at 2.09 Å (5 O)", "Bader_charge_e": 0.57}], "trapped_electrons": {"of_the_highest_filled_level": "In with 4 O has 21% (and gains 0.69 e), Zn with 3 O has 14% (and gains 0.35 e)", "closest_of_those_metals": "In–Zn at 2.94 Å, against 3.56 in the perfect film"}}, "end_over_the_start_eV": {"r²SCAN": -0.5, "HSE06": -0.65, "DD-PBE0": -0.65, "HISS": -0.62}, "barrier_eV": {"r²SCAN": 0.92, "HSE06": 0.84, "DD-PBE0": 0.85, "HISS": 0.89, "HSE06, relaxed": 0.8}, "barrier's_range_across_methods": {"eV": 0.12, "percent_of_their_mean": 14}, "zero-point_change_eV": -0.05, "rates": {"100 °C": {"prefactor_THz": 85.0, "log10_of_the_rate_per_second": {"r²SCAN": 1.5, "HSE06": 2.6, "DD-PBE0": 2.4, "HISS": 1.9, "HSE06, relaxed": 3.1}, "range_in_decades": 1.6, "H's_rate_over_D's": 3.5}, "250 °C": {"prefactor_THz": 38.0, "log10_of_the_rate_per_second": {"r²SCAN": 4.7, "HSE06": 5.5, "DD-PBE0": 5.4, "HISS": 5.0, "HSE06, relaxed": 5.9}, "range_in_decades": 1.1, "H's_rate_over_D's": 2.2}, "400 °C": {"prefactor_THz": 27.0, "log10_of_the_rate_per_second": {"r²SCAN": 6.6, "HSE06": 7.2, "DD-PBE0": 7.1, "HISS": 6.8, "HSE06, relaxed": 7.4}, "range_in_decades": 0.9, "H's_rate_over_D's": 1.9}}, "notes": ["At the end, relaxing in HSE06 led to another structure, with a move of 0.7 Å, so that has no value."]}, {"hop": "from H on metal to a hydroxyl", "saddles_on_the_way": 4, "H_moves_Å": [0.74], "film's_change": {"furthest_move": "O by 2.02 Å", "move_over_0.5_Å": "6 O, 3 In and 2 Zn", "bonds_broken": "7 In–O, 1 Ga–O and 4 Zn–O", "bonds_made": "1 In–O, 1 Ga–O and 4 Zn–O"}, "saddle": {"its_unstable_mode_moves_most": "H", "hydrogen": [{"nearest_O_Å": 1.345, "next_O_Å": 2.71, "between_those_O_Å": 3.06, "nearest_O's_metals": "Zn at 2.03 Å (4 O), In at 2.07 Å (5 O), In at 2.10 Å (5 O)", "its_metals": "In at 1.86 Å (4 O), In at 2.42 Å (5 O)", "Bader_charge_e": 0.02}], "atoms_within_3.5_Å_of_the_moving_H_xyz": "H 0.00 0.00 0.00; O -0.95 -0.28 0.91; In 1.28 0.32 -1.31; Zn -0.69 1.65 1.48; In -2.35 0.22 -0.54; In 0.07 -2.01 1.49; O 1.94 -0.95 1.63; O -2.04 -1.56 -1.64; O -2.46 2.04 0.56; O 0.45 -0.35 -3.23; O 1.00 2.39 -2.14; O -2.12 1.39 -2.34; O 2.71 -1.41 -1.60; Zn 3.24 0.46 1.19", "imaginary_wavenumber_cm⁻¹": 882}, "end": {"hydrogen_is": "a hydroxyl", "hydrogen": [{"nearest_O_Å": 1.022, "next_O_Å": 2.65, "between_those_O_Å": 2.97, "nearest_O's_metals": "Zn at 2.07 Å (4 O), In at 2.13 Å (5 O), In at 2.16 Å (5 O)", "Bader_charge_e": 0.4}], "trapped_electrons": {"of_the_highest_filled_level": "In with 4 O has 19% (and gains 0.72 e)"}}, "end_over_the_start_eV": {"r²SCAN": 1.15, "HSE06": 0.88, "DD-PBE0": 0.9, "HISS": 0.85, "HSE06, relaxed": 0.87}, "barrier_eV": {"r²SCAN": 1.36, "HSE06": 1.11, "DD-PBE0": 1.11, "HISS": 1.0, "HSE06, relaxed": 1.11}, "barrier's_range_across_methods": {"eV": 0.36, "percent_of_their_mean": 32}, "zero-point_change_eV": 0.02, "rates": {"100 °C": {"prefactor_THz": 5.3, "log10_of_the_rate_per_second": {"r²SCAN": -5.7, "HSE06": -2.3, "DD-PBE0": -2.2, "HISS": -0.7, "HSE06, relaxed": -2.2}, "range_in_decades": 4.9, "H's_rate_over_D's": 2.6}, "250 °C": {"prefactor_THz": 3.8, "log10_of_the_rate_per_second": {"r²SCAN": -0.5, "HSE06": 1.9, "DD-PBE0": 1.9, "HISS": 3.0, "HSE06, relaxed": 1.9}, "range_in_decades": 3.5, "H's_rate_over_D's": 1.9}, "400 °C": {"prefactor_THz": 3.2, "log10_of_the_rate_per_second": {"r²SCAN": 2.3, "HSE06": 4.2, "DD-PBE0": 4.2, "HISS": 5.1, "HSE06, relaxed": 4.2}, "range_in_decades": 2.7, "H's_rate_over_D's": 1.6}}}, {"hop": "H moves among the metals", "saddles_on_the_way": 2, "H_moves_Å": [4.18], "film's_change": {"furthest_move": "O by 1.92 Å", "move_over_0.5_Å": "5 O", "bonds_broken": "4 In–O and 2 Zn–O", "bonds_made": "1 Ga–O and 2 Zn–O"}, "saddle": {"its_unstable_mode_moves_most": "H", "hydrogen": [{"nearest_O_Å": 2.16, "its_metals": "In at 1.81 Å (4 O), In at 2.15 Å (5 O)", "Bader_charge_e": -0.42}], "atoms_within_3.5_Å_of_the_moving_H_xyz": "H 0.00 0.00 0.00; In -1.22 -1.32 -0.22; In 1.91 -0.85 0.50; O 1.80 0.68 -0.98; O 0.55 -2.61 0.49; O -1.88 -1.19 1.71; O -2.85 -0.03 -0.65; O 1.24 -1.16 2.50; Zn -0.65 -0.61 3.00; O -1.94 2.33 1.16; O -0.97 -2.57 -1.89; In 1.19 1.18 -2.94; Zn -1.25 3.14 -0.46", "imaginary_wavenumber_cm⁻¹": 53}, "end": {"hydrogen_is": "H on metal", "hydrogen": [{"nearest_O_Å": 2.545, "its_metals": "In at 1.80 Å (4 O), In at 1.95 Å (5 O)", "Bader_charge_e": -0.43}]}, "end_over_the_start_eV": {"r²SCAN": 1.81, "HSE06": 1.78, "DD-PBE0": 1.79, "HISS": 1.81, "HSE06, relaxed": 1.78}, "barrier_eV": {"r²SCAN": 2.01, "HSE06": 1.91, "DD-PBE0": 1.9, "HISS": 1.87}, "barrier's_range_across_methods": {"eV": 0.14, "percent_of_their_mean": 7}, "zero-point_change_eV": 0.02, "rates": {"100 °C": {"prefactor_THz": 8.0, "log10_of_the_rate_per_second": {"r²SCAN": -14.3, "HSE06": -12.9, "DD-PBE0": -12.8, "HISS": -12.4}, "range_in_decades": 1.9, "H's_rate_over_D's": 1.2}, "250 °C": {"prefactor_THz": 9.2, "log10_of_the_rate_per_second": {"r²SCAN": -6.4, "HSE06": -5.5, "DD-PBE0": -5.4, "HISS": -5.1}, "range_in_decades": 1.4, "H's_rate_over_D's": 1.1}, "400 °C": {"prefactor_THz": 9.7, "log10_of_the_rate_per_second": {"r²SCAN": -2.1, "HSE06": -1.3, "DD-PBE0": -1.3, "HISS": -1.0}, "range_in_decades": 1.1, "H's_rate_over_D's": 1.1}}, "notes": ["At the saddle, a run in relaxed HSE06 failed."]}]}], "note_on_the_runs": "A run of rough relaxations has up to four, with the time of all and the steps of the longest.", "run_times": ["rough r²SCAN relaxations of a search, in our DFT code, 45 runs (161 atoms): 232 to 751 s each on 8 vCPUs (AMD EPYC, Intel Xeon).", "rough r²SCAN bands, with their saddles and descents, in our DFT code, 43 runs (161 atoms): 85 to 1,993 s each on 8 vCPUs (AMD EPYC, Intel Xeon).", "r²SCAN saddle search and single point, in our DFT code, 4 runs (161 atoms): 253 to 365 s each on 8 vCPUs (AMD EPYC).", "single points in HSE06, DD-PBE0, HISS, with the search for lower states, in our DFT code, 6 runs (161 atoms): 37 to 56 s each on one H200.", "HSE06 saddle search and single point, in our DFT code, 2 runs (161 atoms): 40 to 44 s each on one H200.", "r²SCAN relaxation and single point, in our DFT code, 3 runs (161 atoms): 203 to 247 s each on 8 vCPUs (AMD EPYC).", "HSE06 relaxation and single point, in our DFT code, 3 runs (161 atoms): 27 to 30 s each on one H200.", "the whole cell's rough r²SCAN force constants, by finite differences, in our DFT code, 4 runs (161 atoms): 160 to 169 s each on one H200."]}